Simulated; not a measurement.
{"reaction": "Al(CH3)2Cl + Si2H6 → Al(SiH3)(CH3)Cl + SiH3CH3", "what": "Silylation in the gas: CH3 on Al changes places with SiH3 on the Si of Si2H6.", "about": "One reaction of two uncharged molecules in the gas. The first is a precursor for atomic layer or chemical vapour deposition, a fragment of one or the product of its earlier exchanges, and the other a co-reactant, etchant, by-product or radical that it may meet. Such reactions run where doses overlap, and are only analogues of those on a surface. The reaction was listed by rule, so the same pair may react faster in another way, and its molecules may never have been made. Each is taken as a monomer, though some, such as BH3 and many of Al's, dimerise. Formulas show which atoms are joined, and no multiple bonds.", "method": {"program": "PySCF 2.15.1, in Gaussian basis sets with density fitting. Elements beyond Kr have scalar-relativistic core potentials, and lighter ones no relativity.", "search": "The learned potential OrbMol-v2 searched each molecule's shapes, conformers and spins. It sought the path from random guesses with the bonds half made, and by drawing the free molecules together, and followed each saddle down on both sides. Isomers of one complex are taken to interconvert freely.", "structures": "The lowest few forms of each molecule and the lowest path's saddles were relaxed in ωB97X-D3(BJ), in def2-TZVP with def2-SVP on C and H. So were that path's intermediates, and the reactants' complex and the deepest one where the potential binds them by over 34 kJ/mol, in one whole spin. That functional also gave the harmonic vibrations (by finite differences), the dipoles, the Mayer bond orders and the Hirshfeld charges, whose free atoms are spherical, spin-restricted Hartree–Fock ones.", "energies": "Single points on those structures in def2-TZVPD, with no counterpoise correction. ωB97M-V is the main method, and each molecule has the spin that is lowest in it. Open shells are unrestricted, and so is a singlet saddle, pair's complex or molecule with a partly filled d shell, where ωB97X-D3(BJ) finds that lower. Those states were tested for stability only in that functional, from which the others start. The d⁰ molecules of Cr, Ru and Os were tested too, unless a doubt says otherwise, but are taken as open shells only where all four functionals prefer that by 8 kJ/mol or more, since exact exchange favours it. Other singlet molecules are restricted and untested. r²SCAN has no exact exchange, and usually puts barriers too low. Spin–orbit coupling is left out, but for the levels of free O, OH and halogen atoms, which are from separate first-order PBE0 runs in our DFT code.", "CCSD(T)": "On restricted Hartree–Fock orbitals with a frozen core, in def2-TZVPP, plus MP2's change on going to def2-QZVPP. It isn't extrapolated to a complete basis. Transition metals' outer s and p shells, and the d shells of Ga to Br and In to I, are correlated in these valence bases with no counterpoise correction, which overbinds their saddles and complexes (by up to 26 kJ/mol, or 39%, in a few tests in MP2).", "thermal_terms": "Ideal gases at 1 bar, of rigid rotors with unscaled harmonic vibrations, each in one conformer. The entropy of modes under about 100 cm⁻¹ is damped by Grimme's formula. All the methods share these terms.", "rates": "Transition-state theory from the free reactants over each saddle, with Eckart's tunnelling. That is in series with their meeting, as hard spheres 5 Å across, and with the products' parting, by detailed balance with such a meeting (or for a single product, with its falling apart at kT/h). They're forward rates, in the limit of high pressure, with any complex in a steady state. An error of 10 kJ/mol changes one eightfold at 300 °C. The shared entropies' error can be tenfold too, and isn't in the spread."}, "known_errors": ["Against measurements on small molecules, ωB97M-V missed three of our five marks. Its reaction enthalpies are off by 7 kJ/mol on average (8%) in 27 cases with no transition metal, which passed, and by 20 (24%) in 14 with one, which missed. Its 16 rates of abstraction are off threefold on average, which passed. Its 12 other rates are off twentyfold, and their changes between like cases by 106%, which missed. The worst are its only two of transition metals: Ti(NMe2)4 with NH3 is ten million times too slow, for no known reason, and Fe(CO)4 with H2, which changes spin, 20,000 times too fast. Its 20 activation energies are off by 7 kJ/mol (42%), which missed. In that order CCSD(T), which lacks that Ti case, is off by 6%, 16%, elevenfold, eightfold and 21%. Four more cases have no calculated rate. Nearly all the rates are of silanes and germanes, and none is of Mo, W, Ru, Rh or Ir, nor of an exchange between centres, a silylation, an addition to an oxo or a transfer of O.", "In 47 random cases with a rate, most of them small, a separate search from other random starts gave one over ten times higher in 1 (2%), by 300,000 times, and over ten times lower in 2.", "DFT refines only the potential's lowest saddle for a stage, unless that fails. "], "molecules": {"Al(CH3)2Cl": {"spin": "singlet", "reacting_bonds": ["Al–C 1.94 Å, order 1.10"], "charges_e": ["Al +0.58"], "dipole_D": 2.18, "symmetry_number": 2}, "Si2H6": {"spin": "singlet", "reacting_bonds": ["Si–Si 2.33 Å, order 0.95"], "charges_e": ["Si +0.20"], "dipole_D": 0.0, "symmetry_number": 6}, "Al(SiH3)(CH3)Cl": {"spin": "singlet", "reacting_bonds": ["Al–Si 2.43 Å, order 0.93"], "charges_e": ["Al +0.48"], "dipole_D": 1.93, "symmetry_number": 1}, "SiH3CH3": {"spin": "singlet", "reacting_bonds": ["Si–C 1.87 Å, order 1.10"], "charges_e": ["Si +0.31"], "dipole_D": 0.83, "symmetry_number": 3}}, "reaction_enthalpy_at_298_K_kJ_mol": {"ωB97M-V": 5.9, "PW6B95-D3(BJ)": 3.7, "PBE0-D3(BJ)": 3.3, "r²SCAN-D4": 6.2, "CCSD(T)": 3.7, "range": "2.9 kJ/mol, of values near zero", "signs": "agree"}, "of_which_zero_point_kJ_mol": 3.2, "reaction_entropy_at_298_K_J_mol_K": 6.1, "ωB97M-V_reaction_free_energy_at_1_bar_kJ_mol": {"100 °C": 3.8, "200 °C": 3.5, "300 °C": 3.2, "400 °C": 3.0}, "paths": [{"whole_spin": "singlet", "tries": 128, "path": "The lowest found. A lower one may exist.", "stages": [{"imaginary_mode_cm-1": "348i", "enthalpy_over_the_free_reactants_at_298_K_kJ_mol": {"ωB97M-V": 138.7, "PW6B95-D3(BJ)": 122.0, "PBE0-D3(BJ)": 116.6, "r²SCAN-D4": 120.2, "CCSD(T)": 145.4, "range": "28.8 kJ/mol, 22% of their mean size", "signs": "agree"}, "of_which_zero_point_kJ_mol": 12.8, "entropy_at_298_K_J_mol_K": -188.3, "parting": ["Al–C 2.08 Å, order 0.60", "Si–Si 2.65 Å, order 0.55"], "forming": ["Al–Si 2.50 Å, order 0.48", "Si–C 2.21 Å, order 0.55"], "other_bonds_between_the_two": ["Al–Si 2.57 Å, order 0.35"], "charge_on_the_first_reactants_atoms_e": -0.04, "structure_Å": "Al 0.00 0.00 0.00; C 0.78 -0.41 1.73; H 0.07 -0.20 2.54; H 1.68 0.18 1.92; H 1.06 -1.48 1.80; C -1.66 -1.21 -0.35; H -1.91 -0.64 0.58; H -1.84 -2.26 -0.08; H -2.38 -0.87 -1.10; Cl -0.76 1.92 -0.50; Si -0.06 -1.93 -1.70; H -1.26 -2.53 -2.35; H 0.59 -2.88 -0.76; H 0.82 -1.86 -2.92; Si 1.82 -0.07 -1.72; H 2.82 -1.17 -1.76; H 2.38 1.03 -0.86; H 1.55 0.49 -3.06"}], "lowest_complexes_found": [{"what": "the products' complex", "enthalpy_over_the_free_reactants_at_298_K_kJ_mol": {"ωB97M-V": -21.2, "PW6B95-D3(BJ)": -28.3, "PBE0-D3(BJ)": -28.8, "r²SCAN-D4": -23.0, "range": "7.6 kJ/mol, 30% of their mean size", "signs": "agree"}, "entropy_at_298_K_J_mol_K": -150.8, "parting": ["Al–C 3.73 Å, order 0.00", "Si–Si 3.66 Å, order 0.03"], "forming": ["Al–Si 2.44 Å, order 0.90", "Si–C 1.85 Å, order 1.15"], "other_bonds_between_the_two": ["Al–Si 3.11 Å, order 0.14", "Al–H 1.95 Å, order 0.20"], "charge_on_the_first_reactants_atoms_e": -0.05}]}], "rates": {"°C": [100, 200, 300, 400], "log10_rate_constant_cm3_per_molecule_and_s": {"ωB97M-V": [-35.6, -31.3, -28.5, -26.5], "PW6B95-D3(BJ)": [-33.3, -29.5, -26.9, -25.1], "PBE0-D3(BJ)": [-32.5, -28.9, -26.5, -24.7], "r²SCAN-D4": [-33.0, -29.3, -26.8, -25.0], "CCSD(T)": [-36.6, -32.1, -29.1, -27.0], "range": [4.1, 3.2, 2.6, 2.3]}, "ωB97M-V_log10_chance_per_collision": [-26.2, -21.9, -19.1, -17.1], "ωB97M-V_limited_at_300_°C_by": "a saddle", "ωB97M-V_tunnelling_factor_at_the_highest_saddle": [1.1, 1.0, 1.0, 1.0]}, "run_times": ["search over shapes, conformers and spins, with the learned potential OrbMol-v2, 4 runs (8 to 10 atoms): 14 to 28 s each on 4 vCPUs (AMD EPYC, Intel Xeon).", "ωB97X-D3(BJ) relaxations and vibrations, and single points in four functionals, in PySCF, 3 runs (8 to 10 atoms): 60 to 141 s each on 4 vCPUs (AMD EPYC).", "ωB97X-D3(BJ) relaxations and vibrations, and single points in four functionals, in PySCF (10 atoms): 130 s on 8 vCPUs (AMD EPYC).", "search for a reaction's path, with the learned potential OrbMol-v2, 2 runs (18 atoms): 368 to 412 s each on 16 vCPUs (AMD EPYC).", "ωB97X-D3(BJ) saddle search and vibrations, and single points in four functionals, in PySCF (18 atoms): 854 s on 8 vCPUs (Intel Xeon).", "ωB97X-D3(BJ) relaxation of a complex, its vibrations, and single points in four functionals, in PySCF (18 atoms): 911 s on 8 vCPUs (AMD EPYC).", "CCSD(T) in a triple-zeta basis, and MP2 in that and a quadruple-zeta one, in PySCF (18 atoms): 2,151 s on 16 vCPUs (AMD EPYC).", "CCSD(T) in a triple-zeta basis, and MP2 in that and a quadruple-zeta one, in PySCF, 2 runs (10 atoms): 167 to 181 s each on 8 vCPUs (AMD EPYC, Intel Xeon).", "CCSD(T) in a triple-zeta basis, and MP2 in that and a quadruple-zeta one, in PySCF, 2 runs (8 atoms): 39 to 59 s each on 4 vCPUs (AMD EPYC)."]}